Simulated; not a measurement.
{"property": "how strain changes a point defect's energies", "host": "β-Si3N4", "formula": "Si3N4", "defect": "Pb on a site of Si", "symbol": "Pb_Si", "method": "Plane-wave PAW DFT, in a supercell of 168 sites with one k-point away from Γ, Gaussian smearing of 0.01 eV and no symmetry, at 0 K and without vibrations, dispersion or spin–orbit coupling. Each charge starts from its own lowest site, structure and spin, which a search of many sites, rebonded shapes and random moves had found in r²SCAN and HSE06, without strain. HSE06 relaxed the atoms to 0.005 eV/Å without strain, and to 0.01 at each strain of the series. DD-r²SCAN and r²SCAN each moved the atoms again, without strain. Each method has its own lattice and elastic constants, and its cutoff's middle is 510 eV in HSE06, 570 eV in DD-r²SCAN and 570 eV in r²SCAN. DD-r²SCAN is a dielectric-dependent global hybrid on r²SCAN, whose 24.8% of exact exchange is the inverse of r²SCAN's optical permittivity. Each relaxed cell was searched for lower electronic states. A strained one starts from the unstrained structure and magnetic order, so another form may come lower under strain. Dipoles come from the stress less the perfect supercell's, averaged over the defect's own symmetry. Charged formation energies have Kumagai and Oba's correction, with r²SCAN's static permittivity and its slope in the strain. Their dipoles take the band edge's own slope, in place of the program's estimated offset.", "known_error": "Against measurements, and as a share of their mean size, HSE06 missed the volumes of 12 dopants in Si, Ge, GaAs and diamond by 20% on average, the pressure shifts of 16 levels in Si, Ge, GaAs and InP by 19%, and the traceless dipoles of 6 defects in Si and diamond by 26%, with every clear sign right. Most of those levels' shifts are largely the band's own. No other host was checked, and so no oxide or nitride.", "definitions": "Strain and stress are positive in tension. The conventional cell's a lies along x and its b in the plane of x and y, and tensors are listed as xx, yy, zz, yz, xz and xy. The elastic dipole is minus the formation energy's slope in the strain, with the atoms' chemical potentials fixed. The relaxation volume is that energy's slope in the pressure, where 1 Å³ is 6.24 meV/GPa. It's the crystal's change of volume at a fixed number of sites. An atom's listed neighbours are only its nearest, and may leave out bonds that are over about a tenth longer. A charged defect's values depend on where its electrons go, and have the Fermi level tied to the valence band's top unless they name the conduction band. Where a strain splits either edge, dipoles and slopes take its mean, while the series takes the highest valence state and the lowest conduction one. Under biaxial strain the crystal is a film on the named plane with a free face, and under uniaxial stress a bar along the named direction with free sides, both by linear elasticity. Slopes are for the printed orientation under each equivalent plane or direction. The series takes at each sign the one that lowers the energy most, as if the defect could turn. Each charge is oriented and turned by itself, so the difference of two charges' printed slopes needn't be a level's. The values hold only for the printed form and its copies under the host's symmetry. Any form on an unlike site or along an unlike bond wasn't strained, though it can lie close in energy and have slopes of the other sign.", "notes": [], "host_crystal": {"space_group": "P6_3/m", "a_b_c_Å": {"HSE06": [7.598, 7.598, 2.903], "DD-r²SCAN": [7.566, 7.566, 2.892], "r²SCAN": [7.605, 7.605, 2.906]}, "volume_per_atom_Å3": {"HSE06": 10.36, "DD-r²SCAN": 10.24, "r²SCAN": 10.4}, "bulk_modulus_GPa": {"HSE06": 257, "DD-r²SCAN": 269, "r²SCAN": 254}, "elastic_constants_in_HSE06_GPa": {"C11": 439, "C12": 199, "C13": 116, "C33": 571, "C44": 109, "C66": 120}, "band_gap_eV": {"HSE06": 5.78, "DD-r²SCAN": 7.01, "r²SCAN": 4.99}, "gap_under_pressure_meV_per_GPa": {"HSE06": 13.8, "DD-r²SCAN": 14.1, "r²SCAN": 14.4}, "dipole_to_add_per_unit_charge_for_the_conduction_band_in_HSE06_eV": [-4.3, -4.3, 21.1, 0.0, 0.0, 0.0]}, "states": [{"charge": 0, "net_spin_μB": 0, "structure_in_HSE06": {"point_group_within_0.1_Å": "m", "in_words": "One Pb has 4 N at 2.03 to 2.05 Å, and lies on a site of Si, which in the perfect crystal has 4 neighbours at a mean 1.73 Å. The host's other largest moves are N by 0.33 Å, N by 0.33 Å and N by 0.32 Å.", "nearest_atoms_Å": ["Pb 0.00 0.00 0.00", "N -0.84 -0.63 1.73", "N -0.84 -0.63 -1.73", "N 0.36 2.00 0.00", "N 1.89 -0.80 0.00"]}, "Bader_charges_and_volumes_in_HSE06": "Pb +1.87 e and 14.9 Å³; the perfect host's N -2.39 e and 15.7 Å³; the perfect host's Si +3.19 e and 3.2 Å³", "elastic_dipole_eV": {"HSE06": [22.8, 22.1, 25.2, 0.0, 0.0, 2.0], "DD-r²SCAN": [23.6, 23.0, 26.1, 0.0, 0.0, 2.1], "r²SCAN": [23.2, 22.5, 25.7, 0.0, 0.0, 2.2]}, "relaxation_volume_Å3": {"HSE06": 14.5, "DD-r²SCAN": 14.4, "r²SCAN": 15.0}, "slopes_of_the_formation_energy": {"meV_per_%_of_biaxial_strain": {"(0 0 1)": {"HSE06": -347, "DD-r²SCAN": -360, "r²SCAN": -355}}, "meV_per_%_of_strain_under_uniaxial_stress": {"[1 0 0]": {"HSE06": -105, "DD-r²SCAN": -108, "r²SCAN": -107}, "[1 1 0]": {"HSE06": -122, "DD-r²SCAN": -128, "r²SCAN": -127}, "[0 1 0]": {"HSE06": -72, "DD-r²SCAN": -75, "r²SCAN": -73}}}}, {"charge": -2, "net_spin_μB": 0, "structure_in_HSE06": {"point_group_within_0.1_Å": "m", "in_words": "One Pb lies between the sites, with 3 N at 2.21 to 2.28 Å and 1 N at 2.59 Å. A site of Si, which in the perfect crystal has 4 neighbours at a mean 1.73 Å, is empty, with 4 N at 1.82 to 1.99 Å from its middle. The host's other largest moves are N by 0.34 Å.", "nearest_atoms_Å": ["Pb -0.80 -0.54 0.00", "N 2.48 1.24 0.00", "N -0.21 1.01 -1.57", "N -0.21 1.01 1.58", "N 1.24 -1.40 0.00", "N -2.54 1.38 0.00"]}, "Bader_charges_and_volumes_in_HSE06": "Pb +1.13 e and 19.8 Å³", "elastic_dipole_eV": {"HSE06": [21.2, 23.2, 11.5, 0.0, 0.0, -12.7], "DD-r²SCAN": [22.1, 24.4, 11.6, 0.0, 0.0, -13.5], "r²SCAN": [21.8, 23.6, 11.3, 0.0, 0.0, -12.9]}, "relaxation_volume_Å3": {"HSE06": 11.8, "DD-r²SCAN": 11.7, "r²SCAN": 12.1}, "relaxation_volume_with_the_Fermi_level_at_the_conduction_band_Å3": {"HSE06": 7.4, "DD-r²SCAN": 7.2, "r²SCAN": 7.5}, "slopes_of_the_formation_energy": {"meV_per_%_of_biaxial_strain": {"(0 0 1)": {"HSE06": -397, "DD-r²SCAN": -418, "r²SCAN": -410}}, "meV_per_%_of_strain_under_uniaxial_stress": {"[1 0 0]": {"HSE06": -100, "DD-r²SCAN": -105, "r²SCAN": -106}, "[1 1 0]": {"HSE06": 35, "DD-r²SCAN": 38, "r²SCAN": 34}, "[0 1 0]": {"HSE06": -278, "DD-r²SCAN": -295, "r²SCAN": -284}}}}], "levels": [{"transition": "(0/-2)", "above_the_valence_band_eV": {"HSE06": 3.21, "DD-r²SCAN": 3.77, "r²SCAN": 2.45}, "growth_of_its_distance_from_the_valence_band_meV_per_GPa": {"HSE06": -9, "DD-r²SCAN": -8, "r²SCAN": -9}, "growth_of_its_distance_from_the_conduction_band_meV_per_GPa": {"HSE06": 22, "DD-r²SCAN": 22, "r²SCAN": 23}}], "agreement_of_the_methods": "Each of the defect's volumes and slopes has 3 methods. Of the 13 that aren't close to zero, they agree on every sign, and their range is a median 4% of the largest size. They agree on the order of the charges' volumes.", "series_in_HSE06": {"hydrostatic_pressure": {"volume_change_%": [-1.5, 0.0, 1.5], "pressure_GPa": [3.96, 0.0, -3.74], "band_gap_eV": [5.837, 5.784, 5.731], "charge_0": {"change_in_formation_energy_meV": [353, 0, -346], "mean_distance_from_Pb_to_its_4_nearest_N_Å": [2.027, 2.035, 2.043]}, "charge_-2": {"change_in_formation_energy_meV": [277, 0, -290], "mean_distance_from_Pb_to_its_3_nearest_N_Å": [2.251, 2.259, 2.267]}, "(0/-2)_above_the_valence_band_eV": [3.172, 3.21, 3.238]}, "biaxial_strain_on_(0 0 1)": {"strain_%": [-2.0, -1.0, 0.0, 1.0, 2.0], "stress_GPa": [-12.24, -6.02, 0.0, 5.8, 11.34], "volume_change_per_unit_strain": 1.59, "band_gap_eV": [5.433, 5.61, 5.784, 5.918, 5.763], "rise_of_the_valence_top_beyond_its_mean_slope_meV": [2, 1, 0, 1, 4], "charge_0": {"change_in_formation_energy_meV": [690, 346, 0, -346, -690], "mean_distance_from_Pb_to_its_4_nearest_N_Å": [2.019, 2.027, 2.035, 2.044, 2.053]}, "charge_-2": {"change_in_formation_energy_meV": [734, 382, 0, -410, -850], "mean_distance_from_Pb_to_its_3_nearest_N_Å": [2.242, 2.25, 2.259, 2.268, 2.276]}, "(0/-2)_above_the_valence_band_eV": [3.232, 3.228, 3.21, 3.178, 3.13]}, "uniaxial_stress_along_[1 0 0]_unless_another_is_named": {"strain_%": [-1.0, 0.0, 1.0], "stress_GPa": [-3.38, 0.0, 3.43], "volume_change_per_unit_strain": 0.46, "band_gap_eV": [5.732, 5.784, 5.831], "charge_0": {"direction": ["[0 1 0]", null, "[1 1 0]"], "change_in_formation_energy_meV": [67, 0, -124], "mean_distance_from_Pb_to_its_4_nearest_N_Å": [2.034, 2.035, 2.039]}, "charge_-2": {"direction": ["[1 1 0]", null, "[0 1 0]"], "change_in_formation_energy_meV": [-39, 0, -274], "mean_distance_from_Pb_to_its_3_nearest_N_Å": [2.258, 2.259, 2.261]}, "(0/-2)_above_the_valence_band_eV": [3.157, 3.21, 3.135]}}, "run_times": ["HSE06 relaxation and search for lower states of the perfect supercell, in the DFT code (168 atoms): 25 s on one H200.", "HSE06 relaxation and search for lower states, in the DFT code, 2 runs (168 atoms): 24 to 34 s each on one H100.", "HSE06 relaxations and searches for lower states under strain of the perfect supercell, in the DFT code, 3 runs (168 atoms): 36 to 72 s each on one H200.", "HSE06 relaxations and searches for lower states under strain of the perfect supercell, in the DFT code (168 atoms): 38 s on one H100.", "HSE06 relaxations and searches for lower states under strain, in the DFT code, 2 runs (168 atoms): 139 to 157 s each on one H100.", "DD-r²SCAN relaxation and search for lower states of the perfect supercell, in the DFT code (168 atoms): 33 s on one H100.", "DD-r²SCAN relaxation and search for lower states, in the DFT code, 2 runs (168 atoms): 34 to 39 s each on one H100.", "r²SCAN relaxation and search for lower states of the perfect supercell, in the DFT code (168 atoms): 95 s on 8 vCPUs (AMD EPYC).", "r²SCAN relaxation and search for lower states, in the DFT code, 2 runs (168 atoms): 92 to 180 s each on 8 vCPUs (AMD EPYC, Intel Xeon)."]}